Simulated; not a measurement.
{"formula": "FrLi5(BO3)2", "space_group": "C2/c", "property": "band gap", "method": {"name": "HSE06, without phonons or spin–orbit coupling, but for the values that name the coupling", "program": "dft", "known_error": "In our tests on crystals other than halides to which it gave 4 to 6 eV, HSE06 missed 14 measured band gaps by 0.4 eV on average, nearly always too narrow, and 28 edges of absorption by as much, either way."}, "notes": ["The change that spin–orbit coupling makes to the gap is from HSE06 made self-consistent with it.", "The remaining notes are on the crystal's structure and ground state.", "Nearly all the compounds of Fr from which the hull is built are copies of like elements' compounds, so a missing competing phase is likelier than usual."], "structure": {"cell": {"a": 11.862, "b": 9.326, "c": 8.246, "beta": 133.43}, "sites": [["Fr", "4e", 0, 0.3038, 0.25], ["Li", "4a", 0, 0, 0], ["Li", "8f", 0.1015, 0.3666, 0.7319], ["Li", "8f", 0.1125, 0.1808, 0.9576], ["B", "8f", 0.2404, 0.0719, 0.8124], ["O", "8f", 0.108, 0.1525, 0.7174], ["O", "8f", 0.1179, 0.3864, 0.9893], ["O", "8f", 0.2207, 0.0492, 0.1984]], "relaxed_in": "r²SCAN", "starting_structure": "a guess, made by putting other elements into another crystal's structure, with its cell estimated from like compounds, by learned potentials and a fit to DFT's volumes"}, "values": {"band_gap_eV": 4.85, "gap_type": "direct", "valence_top_at": "Γ", "conduction_bottom_at": "Γ", "least_direct_gap_eV": 4.85, "band_gap_with_spin_orbit_eV": 4.85, "least_direct_gap_with_spin_orbit_eV": 4.85}, "ground_state": {"method": "r²SCAN", "program": "dft", "energy_above_hull_meV_per_atom": 0, "band_gap_eV": 3.86, "band_gap_with_spin_orbit_eV": 3.86, "magnetic_order": "none"}, "run_times": {"this_property": ["HSE06 single point with band energies (28 atoms, 16 k-points, bands at 2 k-points): 21 s on 16 vCPUs (Intel Xeon).", "HSE06 single point (28 atoms, 16 k-points): 19 s on 16 vCPUs (Intel Xeon).", "HSE06+SOC single point (28 atoms, 16 k-points): 6.0 min on 32 vCPUs (Intel Xeon).", "Together these used 3.4 vCPU-hours."]}}